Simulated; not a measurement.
{"formula": "Mn3Rh2Pt", "space_group": "P-3m1", "property": "magnetic ground state among collinear orders", "method": {"name": "r²SCAN", "program": "dft", "known_error": "On metals of V to Ni other than oxides and halides in our tests, it told rightly whether a magnet has a net moment or is an antiferromagnet in 82 of 96, made strong magnets' net moments 14% too large on average, and gave moments to 13 of 22 that have no magnetic order. Its competing phases and elements may have used any of our builds. Put on one zero, their energies agreed within 0.13 meV per atom in nine of ten, but about one magnetic run in fifty ended in another state."}, "notes": ["The moments are spins alone, and a site's is that within a sphere whose radius is about 0.4 of its atom's shortest bond.", "A label such as Mn1 counts that element's sites, in the structure's order.", "The values with spin–orbit coupling rest on a further run, with no atom moved and the spins started along c. All the others leave it out.", "Plain r²SCAN's moments in the antiferromagnetic metals that we tested were about right where the measured ones are large, but 1 to 2 μB too high where those are about 2 μB or less. Plain r²SCAN also gives moments, small or large, to many metals that have no magnetic order.", "The magnetic orders were compared without spin–orbit coupling, which is strong on Rh, and can change which is lowest.", "r²SCAN's large moments on Mn made several metals' volumes over 5% too large in our tests."], "caution": "Some of these results are doubtful; see the notes after them.", "structure": {"cell": {"a": 4.327, "c": 10.61}, "sites": [["Mn", "2c", 0, 0, 0.2471], ["Mn", "2d", "1/3", "2/3", 0.081], ["Mn", "2d", "1/3", "2/3", 0.5831], ["Rh", "1a", 0, 0, 0], ["Rh", "1b", 0, 0, 0.5], ["Rh", "2d", "1/3", "2/3", 0.8342], ["Pt", "2d", "1/3", "2/3", 0.3318]], "relaxed_in": "r²SCAN", "starting_structure": "a guess, made by putting other elements into another crystal's structure, and relaxing or resizing it with learned potentials"}, "values": {"magnetic_order": "antiferromagnetic", "kind_of_order_is_decided_in_this_method": false, "net_moment_μB_per_formula_unit": 0.0, "site_moments_μB": {"Mn1": [3.95, -3.95], "Mn2": [3.94, -3.94], "Mn3": [3.98, -3.98], "Rh2": [0.83, -0.83], "Rh3": [0.59, -0.59], "Pt": [0.47, -0.47]}, "with_spin_orbit": {"sizes_of_spin_moments_μB": {"Mn": 3.95, "Rh": {"from": 0.0, "to": 0.84}, "Pt": 0.46}}, "without_it_on_the_same_k_points": {"sizes_of_spin_moments_μB": {"Mn": 3.96, "Rh": {"from": 0.0, "to": 0.84}, "Pt": 0.47}}, "list_of_orders": [{"order": "the ground state's order (spins opposed in all of the Mn2–Mn2 pairs at 3.02 Å, none of the Mn1–Mn2 pairs at 3.05 Å, none of the Mn3–Mn3 pairs at 3.05 Å and none of the Mn1–Mn3 pairs at 3.07 Å)", "energy_meV_per_magnetic_atom": -9.9}, {"order": "spins opposed in none of the Mn2–Mn2 pairs at 3.02 Å, none of the Mn1–Mn2 pairs at 3.05 Å, none of the Mn3–Mn3 pairs at 3.05 Å and all of the Mn1–Mn3 pairs at 3.07 Å", "energy_meV_per_magnetic_atom": -4.6}, {"order": "parallel spins", "energy_meV_per_magnetic_atom": 0}]}, "ground_state": {"method": "r²SCAN", "program": "dft", "energy_above_hull_meV_per_atom": 9}, "notes_on_the_results": {"notes": ["By their coarse meshes of k-points, the list's energies can be several meV off.", "The magnetic order is undecided, since the lowest states are too close to rank with confidence. One of them has a net moment of 4.9 μB per formula unit, and the values are for another. Spins are opposed in all of the Mn2–Mn2 pairs at 3.03 Å and in none of the Mn1–Mn2 pairs at 3.06 Å.", "This is the lowest state found from 44 collinear starts. The list's distances and energies, per Mn, are from rougher runs with fewer k-points, on the structure relaxed from parallel spins. With the two compared states relaxed and with the full k-points, this state lies 7.9 meV per Mn below parallel spins. The list leaves out further states, from +7.2 up."]}}